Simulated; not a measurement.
{"material": "P6₄22 TaSi₂(10-10) on P-3m1 Ce₂N₂Se(01-11)", "family": "metals on semiconductors and insulators", "design": {"substrate": "Ce2N2Se", "film": "TaSi2", "fit": 1}, "method": "One abrupt interface between two stoichiometric slabs in vacuum, at 0 K, with the film strained to the substrate. Indices are on the axes of each space group's standard setting. Each crystal was relaxed beforehand in r²SCAN+rVV10 in VASP. The learned potential PET-MAD ranked its faces and endings, and with D3 chose the arrangement, and but for magnetic metals and some other magnets set the film's thinning and inner displacements and each slab's far face, which DFT holds as they are. r²SCAN+rVV10 in our DFT code (PAW, 480 eV, dipole correction) relaxed up to 6 Å on each side of the interface, and the same atoms of each slab alone, for up to three pairs of endings. The values are those of the pair with the highest work of separation less the cost of its two cuts, which is the potential's less what the bare slabs gain in DFT. Band edges are those of the unstrained bulk crystals in HSE06, plus any spin–orbit shift from r²SCAN in VASP, lined up by the atoms' potentials in each slab's middle, and followed to the interface along any field there.", "check_against_measurements": {"summary": "The barriers were compared with published measurements on 249 pairs, whatever face was measured and with a pair's two barriers related by its measured gap, and were 0.45 eV off for electrons and 0.53 for holes (root mean square), with the largest misses on wide gaps. Their differences between two substrates under one metal beat predicting none, though for electrons only narrowly without the gaps of over 5 eV, but those between two metals on one substrate didn't: they were 0.44 eV off against 0.38, though 70% of those measured at 0.2 eV or more had the right sign. The works were compared with those of 62 pairs, mostly from liquid drops on ceramics or glass and then raised by 28% (the median by which the solid metals' calculated surface energies exceed their liquids' measured surface tensions), and were 0.76 J/m² too high on average, most of all on nitrides, SiC and diamond, and their differences were worse than predicting none (1.04 against 0.54 J/m²). The dipole is unchecked. Where two metals' barriers were calculated to differ by 0.65 eV or more, the measured difference was typically a third of that, so a ranking of metals is the calculation's, and may not hold in real contacts. The 25 electron barriers that were calculated at 0.6 eV or less, with 1.5 eV or more for holes, were 0.5 eV too low on average. About a fifth of the library was added after this comparison: most of its magnets, ordered alloys and semimetals, every crystal of over 24 atoms, and those with Pr, Nd or a noble gas. Eleven electron barriers with those metals, seven of them Cr's, were then 0.77 eV off, or 0.43 without Cr on BN, which was 2.2 eV too low. Three more were stopped unfinished.", "properties": {"electron barrier": {"bar": "missed, with an error in a change of substrate of 0.63 eV, against a bar of 0.40 and 1.31 for predicting no change", "least_change_taken_as_resolved": "0.65 eV"}, "hole barrier": {"bar": "missed, with an error in a change of substrate of 0.80 eV, against a bar of 0.40 and 1.71 for predicting no change", "least_change_taken_as_resolved": "0.8 eV"}}, "failed": {"a barrier's change between two metals on one substrate": "an error of 0.44 eV, against a bar of 0.40 and 0.38 for predicting no change", "work of separation": "an error in a change of 1.04 J/m², against a bar of 0.45 and 0.54 for predicting no change"}}, "known_limit": "Against measurements of liquid metals on crystals with a gap, this method's works of separation did worse than predicting no change. They are those of ideal, clean faces, and can be many times the measured ones, above all on diamond, SiC and nitrides.", "warnings": ["Nothing tests how far the two crystals would react in time, or whether this interface could be grown. Other faces, endings or oxygen contents can give very different values."], "caution": "Some of these results are doubtful; see the notes after them.", "substrate": {"formula": "Ce2N2Se", "space_group": "P-3m1", "lattice_lengths_A": [3.918, 3.918, 6.964], "face": "(01-11)", "cells_in_the_ending": 1, "outer_planes_before_relaxing": "N, Ce₂Se at 0.9 Å, N at 1.8 Å", "on_the_relaxed_bare_face": "each element's outermost atom lies at a depth of 0.0 Å for N, 0.5 Å for Se and 0.5 Å for Ce", "hse06_gap_eV": 1.87, "r2scan_rvv10_gap_without_spin_orbit_coupling_eV": 1.09, "spin_orbit_coupling_included": true, "bare_ionisation_energy_eV": 5.21, "bare_electron_affinity_eV": 3.34}, "film": {"formula": "TaSi2", "space_group": "P6_422", "lattice_lengths_A": [4.767, 4.767, 6.553], "face": "(10-10)", "cells_in_the_ending": 1, "outer_planes_before_relaxing": "Ta, Si₂ at 0.7 Å, Si at 1.3 Å, Ta₂ at 2.1 Å", "on_the_relaxed_bare_face": "each element's outermost atom lies at a depth of 0.0 Å for Ta and 0.3 Å for Si", "note": "The lattice lengths are the unstrained crystal's, and the bare levels the strained film's.", "bare_work_function_eV": 3.82}, "fit": "2 cells of TaSi₂(10-10) on 2 of Ce₂N₂Se(01-11), with [1-213] along [2-1-10], in 60.7 Å² and 134 atoms; the film is strained by +2.1% and −4.9% in the plane and +1.1% along its normal", "values": {"electron_barrier_eV": 0.58, "hole_barrier_eV": 1.3, "work_of_separation_J_per_m2": 2.14, "shortest_distance_across_A": 1.77, "interface_dipole_eV": -0.09}, "standard_errors": {"work_of_separation_J_per_m2": 0.05, "electron_barrier_eV": 0.2, "hole_barrier_eV": 0.2, "interface_dipole_eV": 0.47, "shortest_distance_across_A": 0.02}, "definitions": {"electron_barrier_eV": "The substrate's conduction edge less the Fermi level.", "hole_barrier_eV": "The Fermi level less the substrate's valence edge.", "work_of_separation_J_per_m2": "The energy to part the interface into two relaxed slabs, with the film still strained.", "shortest_distance_across_A": "The shortest distance between an atom of the substrate and one of the film.", "interface_dipole_eV": "How far joining raises the film's levels against the substrate's, from where a common vacuum level puts them.", "standard_errors": "Rough allowances for tied endings, a field in a slab, charge in r²SCAN's bands or a semimetal's gap on the k-mesh. They aren't statistical, and leave out the method's own error."}, "search": ["the learned potential PET-MAD, with D3's dispersion, relaxed 32 placings of 2 pairs of endings, and has a work of separation of 2.31 J/m² for this one", "Ce₂N₂Se ends, before relaxing and in one cell of its face, in N, Ce₂Se at 0.9 Å, N at 1.8 Å", "TaSi₂ ends, before relaxing and in one cell of its face, in Ta, Si₂ at 0.7 Å, Si at 1.3 Å, Ta₂ at 2.1 Å", "TaSi₂ is chiral, and the search may have laid it in either hand"], "other_endings": ["in the same DFT with TaSi₂ ending in Si₂, Si at 0.7 Å, Ta₂ at 1.4 Å, Si at 2.2 Å, which ranks 0.03 J/m² behind: electron barrier 0.54 eV, hole barrier 1.34 eV, dipole +0.75 eV and work of separation 2.04 J/m², with a bare work function of 4.63 eV for TaSi₂ and Si–N nearest across (its joined cell's furthest atom, of Si, moved 0.44 Å; less sure, for charge in r²SCAN's own bands)", "another pair of endings ties with the first, in this ranking or in the potential's alone, so its values could have come first"], "bonding": "shortest distance across 1.77 Å (Si–N, the film's atom first); contacts within 1.17 times their covalent radii and 0.7 Å of both atoms' shortest: Si–N 1.6 per nm² at 1.77 Å, Ta–N 1.6 per nm² at 1.93 Å, Ta–Se 1.6 per nm² at 2.56 Å, Si–Ce 4.9 per nm² at 3.08–3.58 Å", "structure": {"cell_A": [[-7.836, 0.0, 0.0], [1.959, -7.747, 0.0], [0.0, 0.0, 50.4]], "symbols": "N Ce Se Ce N N Ce Se Ce N N Ce Se Ce N N Ce Se Ce N N Ce Se Ce N N Ce Se Ce N N Ce Se Ce N N Ce Se Ce N N Ce Se Ce N N Ce Se Ce N N Ce Se Ce N N Ce Se Ce N N Ce Se Ce N N Ce Se Ce N N Ce Se Ce N N Ce Se Ce N Si Si Si Ta Ta Si Si Si Ta Si Si Si Ta Ta Si Si Si Ta Si Si Si Ta Ta Si Si Si Ta Si Si Si Ta Ta Si Si Si Ta Si Si Si Ta Ta Si Si Si Ta Si Si Si Ta Ta Si Si Si Ta", "substrate_atoms": 80, "positions_from_the_learned_potential_A": [[-5.88, -1.61, 7.22], [0.0, -2.63, 7.77], [-5.87, -5.06, 7.7], [-0.0, -7.41, 8.11], [0.0, -0.58, 8.89], [-0.0, -3.2, 9.99], [-5.88, -4.21, 10.75], [0.0, -6.54, 10.93], [0.0, -1.15, 11.08], [-5.88, -2.17, 11.8], [-5.88, -4.72, 13.06], [0.0, -5.71, 13.84], [-0.0, -0.32, 13.95], [-5.88, -2.67, 14.06], [0.0, -3.66, 14.84], [-0.0, -6.21, 16.11], [-5.88, -7.2, 16.89], [-5.88, -1.8, 17.0], [-0.0, -4.15, 17.11], [-5.88, -5.14, 17.89], [-5.88, -7.69, 19.16], [-5.88, -0.94, 19.94], [0.0, -3.29, 20.05], [-5.88, -5.64, 20.16], [0.0, -6.63, 20.94], [-5.88, -1.43, 22.21], [0.0, -2.42, 22.99], [-5.88, -4.77, 23.1], [-0.0, -7.13, 23.21], [0.0, -0.37, 23.99], [-0.03, -2.94, 25.28], [-5.87, -3.97, 25.96], [-0.01, -6.27, 26.19], [-0.02, -0.88, 26.27], [-5.86, -1.87, 26.96], [-5.82, -4.47, 28.24], [0.03, -5.47, 29.02], [-3.93, -0.01, 29.23], [-5.78, -2.34, 29.13], [0.15, -3.35, 29.95], [-1.96, -1.61, 7.22], [-3.92, -2.63, 7.77], [-1.96, -5.06, 7.7], [-3.92, -7.41, 8.11], [-3.92, -0.58, 8.89], [-3.92, -3.2, 9.99], [-1.96, -4.21, 10.75], [-3.92, -6.54, 10.93], [-3.92, -1.15, 11.08], [-1.96, -2.17, 11.8], [-1.96, -4.72, 13.06], [-3.92, -5.71, 13.84], [-3.92, -0.32, 13.95], [-1.96, -2.67, 14.06], [-3.92, -3.66, 14.84], [-3.92, -6.21, 16.11], [-1.96, -7.2, 16.89], [-1.96, -1.8, 17.0], [-3.92, -4.15, 17.11], [-1.96, -5.14, 17.89], [-1.96, -7.69, 19.16], [-1.96, -0.94, 19.94], [-3.92, -3.29, 20.05], [-1.96, -5.64, 20.16], [-3.92, -6.63, 20.94], [-1.96, -1.43, 22.21], [-3.92, -2.42, 22.99], [-1.96, -4.77, 23.1], [-3.92, -7.13, 23.21], [-3.92, -0.37, 23.99], [-3.89, -2.94, 25.25], [-1.97, -3.95, 26.04], [-3.91, -6.29, 26.2], [-3.89, -0.88, 26.23], [-1.99, -1.91, 27.12], [-1.96, -4.48, 28.42], [-3.97, -5.47, 29.1], [-0.01, -0.06, 29.2], [-1.97, -2.41, 29.38], [-4.02, -3.45, 30.24], [-4.6, -7.11, 43.17], [0.06, -7.13, 43.18], [0.66, -3.25, 42.7], [-0.31, -1.04, 41.92], [-6.21, -5.46, 41.92], [-0.81, -5.18, 41.36], [0.15, -7.35, 40.5], [-4.7, -6.89, 40.5], [-2.27, -7.12, 39.85], [-0.2, -0.97, 39.21], [-6.31, -5.53, 39.21], [-0.8, -5.18, 38.55], [-4.64, -6.81, 37.8], [0.09, -7.44, 37.81], [-2.28, -7.11, 37.06], [-6.22, -5.45, 36.37], [-0.29, -1.05, 36.4], [-0.8, -5.19, 35.77], [-4.62, -6.79, 35.03], [0.08, -7.46, 35.04], [0.66, -3.29, 34.49], [-0.2, -1.04, 33.72], [-6.25, -5.48, 33.61], [-0.83, -5.26, 32.7], [0.22, -7.49, 32.25], [-4.59, -6.7, 32.15], [-2.19, -7.23, 31.73], [-1.66, -3.24, 43.17], [-4.84, -3.26, 43.18], [-2.28, -7.12, 42.7], [-3.24, -4.91, 41.92], [-3.27, -1.59, 41.92], [-5.7, -1.31, 41.36], [-4.75, -3.48, 40.5], [-1.76, -3.01, 40.5], [0.66, -3.25, 39.85], [-3.14, -4.84, 39.21], [-3.37, -1.65, 39.21], [-5.7, -1.31, 38.55], [-1.71, -2.93, 37.8], [-4.8, -3.57, 37.81], [0.67, -3.26, 37.06], [-3.29, -1.56, 36.4], [-3.23, -4.92, 36.37], [-5.7, -1.32, 35.74], [-1.69, -2.91, 35.08], [-4.81, -3.58, 35.02], [-2.28, -7.1, 34.44], [-3.18, -4.89, 33.67], [-3.37, -1.58, 33.7], [-5.72, -1.31, 32.63], [-4.6, -3.51, 31.92], [-1.74, -2.9, 32.44], [0.59, -3.29, 31.82]], "relaxed_positions_A": [[-5.88, -1.61, 7.22], [0.0, -2.63, 7.77], [-5.87, -5.06, 7.7], [-0.0, -7.41, 8.11], [0.0, -0.58, 8.89], [-0.0, -3.2, 9.99], [-5.88, -4.21, 10.75], [0.0, -6.54, 10.93], [0.0, -1.15, 11.08], [-5.88, -2.17, 11.8], [-5.88, -4.72, 13.06], [0.0, -5.71, 13.84], [0.0, -0.32, 13.95], [-5.88, -2.67, 14.06], [0.0, -3.66, 14.84], [0.0, -6.21, 16.11], [-5.88, -7.2, 16.89], [-5.88, -1.8, 17.0], [0.0, -4.15, 17.11], [-5.88, -5.14, 17.89], [-5.88, -7.69, 19.16], [-5.88, -0.94, 19.94], [0.0, -3.29, 20.05], [-5.88, -5.64, 20.16], [0.0, -6.63, 20.94], [-5.88, -1.43, 22.21], [0.0, -2.42, 22.99], [-5.88, -4.77, 23.1], [0.0, -7.13, 23.21], [0.0, -0.37, 23.99], [-0.02, -2.92, 25.28], [-5.86, -3.92, 25.98], [-0.0, -6.25, 26.17], [-0.01, -0.87, 26.27], [-5.86, -1.84, 26.98], [-5.81, -4.42, 28.23], [0.04, -5.4, 29.02], [-3.89, 0.04, 29.22], [-5.77, -2.3, 29.17], [0.15, -3.28, 29.92], [-1.96, -1.61, 7.22], [-3.92, -2.63, 7.77], [-1.96, -5.06, 7.7], [-3.92, -7.41, 8.11], [-3.92, -0.58, 8.89], [-3.92, -3.2, 9.99], [-1.96, -4.21, 10.75], [-3.92, -6.54, 10.93], [-3.92, -1.15, 11.08], [-1.96, -2.17, 11.8], [-1.96, -4.72, 13.06], [-3.92, -5.71, 13.84], [-3.92, -0.32, 13.95], [-1.96, -2.67, 14.06], [-3.92, -3.66, 14.84], [-3.92, -6.21, 16.11], [-1.96, -7.2, 16.89], [-1.96, -1.8, 17.0], [-3.92, -4.15, 17.11], [-1.96, -5.14, 17.89], [-1.96, -7.69, 19.16], [-1.96, -0.94, 19.94], [-3.92, -3.29, 20.05], [-1.96, -5.64, 20.16], [-3.92, -6.63, 20.94], [-1.96, -1.43, 22.21], [-3.92, -2.42, 22.99], [-1.96, -4.77, 23.1], [-3.92, -7.13, 23.21], [-3.92, -0.37, 23.99], [-3.89, -2.92, 25.26], [-1.96, -3.9, 26.07], [-3.9, -6.26, 26.18], [-3.89, -0.86, 26.23], [-1.98, -1.88, 27.12], [-1.96, -4.44, 28.42], [-3.95, -5.42, 29.09], [-0.01, -0.0, 29.22], [-1.93, -2.37, 29.4], [-4.03, -3.45, 30.28], [-4.62, -7.14, 43.21], [0.04, -7.16, 43.22], [0.65, -3.28, 42.75], [-0.32, -1.07, 41.97], [-6.22, -5.49, 41.97], [-0.82, -5.21, 41.4], [0.14, -7.38, 40.55], [-4.71, -6.92, 40.54], [-2.29, -7.15, 39.89], [-0.21, -0.99, 39.26], [-6.32, -5.55, 39.26], [-0.82, -5.21, 38.6], [-4.66, -6.83, 37.85], [0.08, -7.47, 37.85], [-2.29, -7.14, 37.06], [-6.22, -5.46, 36.39], [-0.31, -1.08, 36.41], [-0.82, -5.21, 35.79], [-4.63, -6.79, 35.05], [0.05, -7.5, 35.07], [0.65, -3.31, 34.54], [-0.22, -1.07, 33.72], [-6.25, -5.48, 33.58], [-0.84, -5.28, 32.69], [0.17, -7.58, 32.27], [-4.57, -6.66, 32.13], [-2.2, -7.24, 31.73], [-1.68, -3.27, 43.21], [-4.85, -3.29, 43.22], [-2.29, -7.15, 42.75], [-3.26, -4.94, 41.97], [-3.28, -1.62, 41.97], [-5.72, -1.34, 41.4], [-4.76, -3.51, 40.55], [-1.77, -3.04, 40.54], [0.65, -3.28, 39.89], [-3.15, -4.87, 39.26], [-3.38, -1.68, 39.26], [-5.72, -1.34, 38.6], [-1.72, -2.96, 37.85], [-4.82, -3.6, 37.85], [0.66, -3.28, 37.07], [-3.29, -1.58, 36.41], [-3.26, -4.95, 36.4], [-5.71, -1.33, 35.75], [-1.69, -2.92, 35.1], [-4.84, -3.61, 35.06], [-2.28, -7.12, 34.48], [-3.18, -4.9, 33.7], [-3.38, -1.61, 33.71], [-5.72, -1.33, 32.61], [-4.65, -3.59, 31.93], [-1.77, -2.92, 32.43], [0.54, -3.28, 31.82]], "largest_force_eV_per_A": 0.04}, "notes_on_the_results": {"warnings": ["The Fermi level has reached r²SCAN's own conduction band, whose carriers hold it back, so the barriers are less sure. The edges are read just behind the relaxed atoms."]}, "run_times": ["structure search with the learned potential PET-MAD and D3 (134 atoms): 265 s on 16 vCPUs (AMD EPYC).", "r²SCAN+rVV10 potentials and edges of a bulk crystal in our DFT code (5 atoms): 4 s on 16 vCPUs (AMD EPYC).", "HSE06 band edges of a bulk crystal in our DFT code (5 atoms): 28 s on 16 vCPUs (AMD EPYC).", "r²SCAN+rVV10 relaxation of a slab in our DFT code, 3 runs (80 to 134 atoms): 1,046 to 5,799 s each on 16 vCPUs (AMD EPYC, Intel Xeon).", "r²SCAN+rVV10 single point of a slab in our DFT code, 3 runs (80 to 134 atoms): 1,010 to 11,200 s each on 16 vCPUs (Intel Xeon).", "r²SCAN+rVV10 relaxation of a slab in our DFT code, 2 runs (54 atoms): 75 to 79 s each on 16 vCPUs (Intel Xeon).", "r²SCAN+rVV10 single point of a slab in our DFT code, 2 runs (54 atoms): 31 to 57 s each on 16 vCPUs (Intel Xeon)."]}